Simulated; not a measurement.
{"formula": "SrSnSi3O9", "space_group": "P-6c2", "property": "lattice thermal conductivity", "of": {"temperature_K": 300}, "method": {"name": "the phonons' Boltzmann equation with three-phonon, four-phonon and isotope scattering, and wave-like tunnelling between branches, on forces from r²SCAN", "program": "The DFT code, phono3py 4.13 and FourPhonon 1.3, with our own scripts for the force constants", "known_error": "In our test of r²SCAN near 300 K on 44 crystals that are bonded in three dimensions, it lay typically 13% above single crystals' measured values and 50% above polycrystals', and one in ten was off by a factor of 2."}, "notes": ["The crystal is taken as perfectly ordered, and any mixing of its elements on one kind of site, as in a solid solution, would usually lower the conductivity, and greatly if their masses differ widely.", "The conductivity is a mean over directions, for the perfect lattice as it is at 0 K, whether or not that survives to this temperature.", "The force constants were fitted to the forces in 50 randomly displaced supercells, with Born charges found by perturbation theory with r²SCAN.", "The strongest bonds set the cubic forces' share, which says little of a loosely held atom.", "The carriers' medians are weighted by the heat that each mode carries, and that of the free path needn't be the product of the other two. These medians follow whichever modes still carry the heat, so more scattering can raise them.", "Branches are counted from the lowest at each wavevector.", "The phonons' mesh has 245 wavevectors, and a listed mode's share of the heat is that of all its equivalent wavevectors together. The modes nearest Γ also stand for the longer waves that the mesh misses, so their shares, and those of the lowest frequencies, depend on the mesh.", "Tunnelling between branches is in the conductivity, and is left out of the shares of the heat and of the medians.", "An element's sites are numbered in the order in which the structure lists them.", "Wavevectors q are in the reciprocal axes of the conventional cell.", "The values leave out spin–orbit coupling.", "The remaining notes are on the crystal's structure and ground state.", "The gap in r²SCAN is typically 20 to 30% too narrow, by our tests."], "values": {"conductivity_W_per_m_K": 3.7, "conductivity_by_axis_W_per_m_K": {"a": 3.2, "b": 3.2, "c": 4.9}, "isotopically_pure_conductivity_W_per_m_K": 3.8, "conductivity_in_100_nm_grains_W_per_m_K": 2.6, "conductivity_by_axis_within_one_100_nm_grain_W_per_m_K": {"a": 2.2, "b": 2.2, "c": 3.4}, "frequency_below_which_heat_is_carried_in_100_nm_grains_cm-1": {"50%": 83, "90%": 320}, "percent_of_heat_by_the_lowest_three_branches_in_100_nm_grains": 47, "lattice_thermal_diffusivity_mm2_per_s": 1.8, "isochoric_heat_capacity_MJ_per_m3_K": 2.03, "heat_carriers": {"median_free_path_nm": 33, "median_speed_km_per_s": 3.3, "median_lifetime_ps": 9.8, "percent_of_heat_capacity_that_carries_half_the_heat": 0.53}, "frequency_below_which_heat_is_carried_cm-1": {"50%": 56, "90%": 273}, "percent_of_heat_by_frequency_cm-1": {"0 to 50": 39, "50 to 100": 31, "100 to 150": 9, "150 to 200": 6, "200 to 250": 2, "250 to 300": 3, "300 to 350": 3, "350 to 400": 1, "over 400": 4}, "percent_of_heat_by_branch": {"1": 20, "2": 27, "3": 15, "4": 2, "5": 3, "6": 2, "7 to 84": 31}, "modes_that_carry_the_most_heat": [{"branch": 2, "at": "q = (1/7, 0, 1/5)", "equivalent_wavevectors": 12, "frequency_cm-1": 40, "speed_km_per_s": 3.5, "lifetime_ps": 35, "percent_of_heat": 10.5}, {"branch": 1, "at": "q = (1/7, 0, 0)", "equivalent_wavevectors": 6, "frequency_cm-1": 30, "speed_km_per_s": 3.4, "lifetime_ps": 39, "percent_of_heat": 7.0}, {"branch": 3, "at": "q = (1/7, 0, 0)", "equivalent_wavevectors": 6, "frequency_cm-1": 56, "speed_km_per_s": 6.4, "lifetime_ps": 10, "percent_of_heat": 6.4}, {"branch": 2, "at": "q = (1/7, 0, 0)", "equivalent_wavevectors": 6, "frequency_cm-1": 31, "speed_km_per_s": 3.5, "lifetime_ps": 29, "percent_of_heat": 5.3}, {"branch": 3, "at": "q = (0, 0, 1/5)", "equivalent_wavevectors": 2, "frequency_cm-1": 50, "speed_km_per_s": 7.2, "lifetime_ps": 22, "percent_of_heat": 4.8}, {"branch": 1, "at": "q = (1/7, 0, 1/5)", "equivalent_wavevectors": 12, "frequency_cm-1": 38, "speed_km_per_s": 3.2, "lifetime_ps": 16, "percent_of_heat": 4.0}, {"branch": 2, "at": "q = (0, 0, 1/5)", "equivalent_wavevectors": 2, "frequency_cm-1": 26, "speed_km_per_s": 3.9, "lifetime_ps": 53, "percent_of_heat": 3.4}, {"branch": 1, "at": "q = (0, 0, 1/5)", "equivalent_wavevectors": 2, "frequency_cm-1": 26, "speed_km_per_s": 3.9, "lifetime_ps": 53, "percent_of_heat": 3.4}], "heat_capacity_weighted_anharmonic_linewidth_percent_of_frequency": 1.6, "cubic_forces_at_classical_thermal_displacements_percent_of_harmonic": 13, "four_phonon_percent_of_heat_carrying_phonons_scattering": 6, "tunnelling_percent_of_conductivity": 11}, "structure": {"cell": {"a": 6.614, "c": 9.902}, "sites": [["Sr", "2a", 0, 0, 0], ["Sn", "2c", "1/3", "2/3", 0], ["Si", "6k", 0.4379, 0.0497, 0.25], ["O", "6k", 0.4157, 0.2852, 0.25], ["O", "12l", 0.0873, 0.3969, 0.1135]], "relaxed_in": "r²SCAN", "starting_structure": "a guess, made by putting other elements into another crystal's structure, and relaxing or resizing it with learned potentials"}, "ground_state": {"method": "r²SCAN", "program": "dft", "energy_above_hull_meV_per_atom": 0, "magnetic_order": "none"}, "notes_on_the_results": {"notes": ["The conductivity would be 6% higher without four-phonon scattering, and unchanged in the relaxation-time approximation.", "Our own correction for the longest sound waves, which phono3py's mesh samples poorly, gives 17% of the conductivity.", "The grains' walls are taken to scatter every phonon. The conductivity in grains includes 0.40 W/(m K) of tunnelling, which was calculated again with the walls' scattering added to the modes' widths. The values by axis within one grain include tunnelling.", "Tunnelling isn't calculated again for the mean values without four-phonon scattering and with one isotope of each element, but is held at 0.40 W/(m K).", "By the fitted force constants, the lowest optical mode at Γ is 83 cm⁻¹, moving the atoms mostly along c, with 77% of its kinetic energy on Sr and 11% on Sn; and the lowest mode of the waves that double the cell, at M, is 52 cm⁻¹, moving the atoms mostly along c, with 75% of its kinetic energy on Sr and 18% on O (14% on O2). A mode can be low because its atoms are heavy, so these shares needn't show which atom is held most loosely.", "A separate calculation of its harmonic spectrum, by frozen waves, found no imaginary mode at its own wavevectors."]}, "run_times": {"this_property": ["Drawing of randomly displaced supercells: 3 s on 4 vCPUs (Intel Xeon).", "r²SCAN single point, 50 runs: from 6 s (112 atoms, 2 k-points) to 32 s (140 atoms, 6 k-points) on 16 vCPUs (AMD EPYC), summing to 13 min.", "r²SCAN single point, 4 runs: from 14 s (112 atoms, 1 k-point) to 17 s (84 atoms, 2 k-points) on 4 vCPUs (AMD EPYC), summing to 63 s.", "r²SCAN DFPT permittivity and Born charges with their ground state (28 atoms, 48 k-points, further k-points of its own for the field's response): 17 s on 16 vCPUs (AMD EPYC).", "phono3py and FourPhonon, phonon Boltzmann transport with three-phonon scattering and randomly sampled four-phonon processes, after a fit of force constants to given forces (28 atoms, 245 three-phonon q-points): 3.2 min on 16 vCPUs (Intel Xeon).", "Together these used 4.6 vCPU-hours."]}}